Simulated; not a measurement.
{"series": "The ideal strength of WC-type crystals in shear on (0 0 0 1) along [2 -1 -1 0]", "what_changes": "the crystal", "about": "These values are gathered from the members' own records, and the series may have further members that aren't given here. A pair of members is compared in the methods that have both. The methods disagree on it if two put it in opposite orders, each by more than any stated margin, and it's otherwise too close to tell if one is within that margin. Signs are counted likewise. A percentage is null where the mean size is within the margin. Agreement between methods doesn't show that they're right.", "quantities": [{"quantity": "the peak stress, in GPa", "methods_and_checks": ["The ideal strength is the first peak of the true stress against the engineering strain, along a path that keeps the cell's periodicity and the symmetry that the load leaves. It is an upper bound for a crystal with no defects, and real ones usually fail far below it. Each functional followed its own path in VASP 6.6.1 (a patched build). On the cases calculated so far, the main method missed its check against published measurements, most of them taken from abstracts or at second hand: a crystal's lowest limit in shear differed from the stress at an indenter's first pop-in by 38% (1.9 GPa) at the median of 22 crystals, and was the higher in 12, and the order was right in 83% of the pairs whose measurements differ by over 30%."], "members": [{"member": "WC-type MoP", "note": "In r²SCAN the path becomes unstable at very roughly 21.2% strain and 26.2 GPa, which is 95% of its highest stress, by a long elastic wave that runs along about (0, -1, 0) in x, y and z and moves the atoms along (-0.5, 0, -0.9). The tests place it only between 26.1 and 27.3 GPa. Beyond that the crystal would leave this path. It may fail there, or turn into a less symmetric form that carries more, which wasn't followed.", "r2SCAN": 27.7, "PBEsol": 29.1, "RPBE": 25.2}, {"member": "WC-type TaN", "note": "In r²SCAN the path becomes unstable at about 16.4% strain and 34.0 GPa, which is 84% of its highest stress, by a long elastic wave that runs along about (0, -1, 0) in x, y and z and moves the atoms along (0.7, 0, 0.7). Beyond that the crystal would leave this path. It may fail there, or turn into a less symmetric form that carries more, which wasn't followed.", "r2SCAN": 40.4, "PBEsol": 39.6, "RPBE": 34.7}, {"member": "WC-type WC", "note": "In r²SCAN the path becomes unstable at about 16.9% strain and 42.0 GPa, which is 91% of its highest stress, by a long elastic wave that runs along about (0, -1, 0) in x, y and z and moves the atoms along (-0.7, 0, -0.7). Beyond that the crystal would leave this path. It may fail there, or turn into a less symmetric form that carries more, which wasn't followed.", "r2SCAN": 46.2, "PBEsol": 46.1, "RPBE": 41.5}], "agreement": {"margin": 0.2, "all methods": {"on_each_member's_sign": {"agree": 3, "disagree": 0}, "on_each_pair's_order": {"agree": 3, "disagree": 0}}, "PBEsol against r2SCAN": {"on_each_member's_sign": {"agree": 3, "disagree": 0}, "on_each_pair's_order": {"agree": 3, "disagree": 0}, "mean_difference": 0.167, "mean_absolute_difference_as_percent_of_the_mean_size": 2.0, "mean_absolute_difference_in_changes_between_members_as_percent_of_their_mean_size": 11.9}, "RPBE against r2SCAN": {"on_each_member's_sign": {"agree": 3, "disagree": 0}, "on_each_pair's_order": {"agree": 3, "disagree": 0}, "mean_difference": -4.3, "mean_absolute_difference_as_percent_of_the_mean_size": 11.3, "mean_absolute_difference_in_changes_between_members_as_percent_of_their_mean_size": 17.3}}}, {"quantity": "the strain at the peak, in per cent", "methods_and_checks": ["The ideal strength is the first peak of the true stress against the engineering strain, along a path that keeps the cell's periodicity and the symmetry that the load leaves. It is an upper bound for a crystal with no defects, and real ones usually fail far below it. Each functional followed its own path in VASP 6.6.1 (a patched build). On the cases calculated so far, the main method missed its check against published measurements, most of them taken from abstracts or at second hand: a crystal's lowest limit in shear differed from the stress at an indenter's first pop-in by 38% (1.9 GPa) at the median of 22 crystals, and was the higher in 12, and the order was right in 83% of the pairs whose measurements differ by over 30%."], "members": [{"member": "WC-type MoP", "note": "In r²SCAN the path becomes unstable at very roughly 21.2% strain and 26.2 GPa, which is 95% of its highest stress, by a long elastic wave that runs along about (0, -1, 0) in x, y and z and moves the atoms along (-0.5, 0, -0.9). The tests place it only between 26.1 and 27.3 GPa. Beyond that the crystal would leave this path. It may fail there, or turn into a less symmetric form that carries more, which wasn't followed.", "r2SCAN": 28.0, "PBEsol": 28.0, "RPBE": 28.0}, {"member": "WC-type TaN", "note": "In r²SCAN the path becomes unstable at about 16.4% strain and 34.0 GPa, which is 84% of its highest stress, by a long elastic wave that runs along about (0, -1, 0) in x, y and z and moves the atoms along (0.7, 0, 0.7). Beyond that the crystal would leave this path. It may fail there, or turn into a less symmetric form that carries more, which wasn't followed.", "r2SCAN": 24.5, "PBEsol": 24.5, "RPBE": 24.5}, {"member": "WC-type WC", "note": "In r²SCAN the path becomes unstable at about 16.9% strain and 42.0 GPa, which is 91% of its highest stress, by a long elastic wave that runs along about (0, -1, 0) in x, y and z and moves the atoms along (-0.7, 0, -0.7). Beyond that the crystal would leave this path. It may fail there, or turn into a less symmetric form that carries more, which wasn't followed.", "r2SCAN": 24.5, "PBEsol": 23.0, "RPBE": 22.9}], "agreement": {"margin": 2.0, "all methods": {"on_each_member's_sign": {"agree": 3, "disagree": 0}, "on_each_pair's_order": {"agree": 2, "disagree": 0, "too_close_to_tell": 1}}, "PBEsol against r2SCAN": {"on_each_member's_sign": {"agree": 3, "disagree": 0}, "on_each_pair's_order": {"agree": 2, "disagree": 0, "too_close_to_tell": 1}, "mean_difference": -0.5, "mean_absolute_difference_as_percent_of_the_mean_size": 1.9, "mean_absolute_difference_in_changes_between_members_as_percent_of_their_mean_size": 42.9}, "RPBE against r2SCAN": {"on_each_member's_sign": {"agree": 3, "disagree": 0}, "on_each_pair's_order": {"agree": 2, "disagree": 0, "too_close_to_tell": 1}, "mean_difference": -0.533, "mean_absolute_difference_as_percent_of_the_mean_size": 2.1, "mean_absolute_difference_in_changes_between_members_as_percent_of_their_mean_size": 45.7}}}]}